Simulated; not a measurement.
{"property": "local vibrational modes of a defect", "host": "wurtzite AlN", "formula": "AlN", "defect": "a vacancy of Al paired with an interstitial H", "symbol": "v_Al–H_i", "charge": "0", "space_group_of_the_host": "P6_3mc", "series": ["Local modes of an interstitial H paired with another defect, in wurtzite AlN", "Local modes of v_Al–H_i in wurtzite AlN, by charge", "Local modes of v_Al–H_i(0) across hosts"], "method": "Every value is calculated by DFT, and not measured, in the plane-wave PAW program VASP 6.6.1, and is in the meta-GGA r²SCAN unless it's under another method's name. The cell has 72 sites, on the lattice of r²SCAN in our DFT code, with one mean-value k-point, a cutoff of 500 eV and the PAW files Al, H_GW and N_GW_new. Each run began with a rough one in PBEsol. The form and spin that it starts from were the lowest at this charge in HSE06, in a search of many sites, shapes and spins in our DFT code, on an earlier build, in which this charge is stable for some Fermi levels. That leaves out states whose carrier spreads into the host's bands. Such a search misses a lower form in about 4% of cases. r²SCAN relaxed that start, and moved the light atom (H#1) by ±0.02 Å along three axes. The other force constants began as the perfect supercell's in r²SCAN, with guessed springs for new bonds. Those that a local mode needs were then calculated, by further moves along it, until at least 95% of it lay along calculated moves. That analysis is by our own code. To compare methods, the screened hybrid HSE06 and the GGAs PBEsol and RPBE were each set to relax the defect in that cell, and to move it there along the highest of those modes, up to three (only the highest of a degenerate set), allowing for a small change in their shape. All keep that one lattice. Each method's own would change its values. A stretch's anharmonic levels solve Schrödinger's equation on r²SCAN's curve along that mode alone. That leaves out its coupling to bends, rotation and the neighbours' own motion, which matters most for H between two atoms or in a strong hydrogen bond. There is no dispersion term, spin–orbit coupling, temperature or zero-point expansion of the lattice.", "lab_check": "For modes of H, r²SCAN passed a check against 43 measured lines, mostly stretches, in Si, Ge, III–V and II–VI compounds and oxides. Taking the anharmonic fundamental where one is given, it was 3.3% off on average and 12% at worst, and its changes between defects in one host were 15% off, with the right sign in all 61 that were over 3%. Ten of those stretches have only a harmonic value, which was 5% too high on average. With the same anharmonic shifts, HSE06 was about 4% off (mostly too high), PBEsol 6% (mostly too low) and RPBE 3%. Over both H and heavier atoms, 45 isotope shifts were 4.6% off. Most of the measured lines were read in abstracts, reviews and tables, and no mode in a gap of the host's bands was among them.", "known_error": "In 95 defects in oxides, nitrides and other crystals with wide gaps, a cell of about twice this size changed local modes by 0.5% on average and 2.6% at most, but for one that relaxed otherwise. A 2×2×2 k-mesh changed those of about 120 defects by 0.2% on average and 3% at most. Harder PAW files at 950 eV changed 115 defects' modes by 0.5% on average and 7% at most. Moving every atom changed three defects' by at most 0.2%. A mode near a band's edge can count as local in one cell and not in another, and one can be missed if it's weakly localised, above all in a gap, or if it lies mostly on a displaced neighbour. Under 1,000 cm⁻¹ HSE06's values, which come from its forces, are now and then rough. ", "definitions": "A local mode here lies outside the perfect crystal's phonon bands (over 1% above their top, or in a gap and 2.5% clear of them), and has at least 30% of its kinetic energy on the light atoms and their neighbours. The defect's other atoms may have modes of their own, which are given apart, and only where they were calculated and lie over 2% above the bands. The point group is that of the atoms within about 3 Å of the defect, to 0.05 Å. Modes that it makes degenerate are given as one, at their mean, since the cell's shape and its k-points can split them, and can lower the point group too. Wavenumbers are harmonic unless they're called anharmonic, and are for each element's commonest isotope. Whether a mode shows in infrared absorption or Raman scattering isn't calculated. A light atom's force constants and own wavenumbers are with every other atom held, along its three principal axes, and aren't lines of a spectrum. Its quartiles are those of the wavenumbers among which its kinetic energy along that axis is shared once all atoms move. Inside the host's bands these are rough, since they rest mostly on the perfect crystal's force constants, and are no sharp lines. A small v is a vacancy.", "notes": ["In the search another spin lay within about 0.1 eV, so its spin is undecided."], "structure_in_r²SCAN": {"shape": "One H lies between the sites, with 1 N at 1.03 Å. A 4-fold site of Al is empty, 0.95 Å from the H.", "point_group": "Cs", "atoms_Å": {"H#1": "0.000 0.000 0.000", "N#2": "-0.001 0.967 -0.346", "N#3": "0.002 -0.914 2.334", "N#4": "-1.713 -1.903 -0.369", "N#5": "1.716 -1.902 -0.370"}, "largest_force_left_eV/Å": 0.004}, "electrons_in_r²SCAN": {"net_spin_μB": 2, "moments_in_the_atoms'_spheres_μB": {"N#3": 0.34, "N#4": 0.46, "N#5": 0.47}, "least_gap_within_one_spin_at_the_k_point_eV": 0.88, "energies_of_other_net_spins_above_it_unrelaxed_eV": {"0 μB, with every electron paired (opposed spins weren't tried, and may lie lower)": 0.89, "4 μB": 5.4}}, "top_of_the_host's_phonon_bands_in_r²SCAN": "898 cm⁻¹, from the force constants of a perfect cell of 160 sites. Those lack the long-range field of the longest longitudinal optical waves, which may lie higher, or in a gap. Without that field a gap among the optical bands can also close, and a mode in it then isn't listed.", "local_modes": [{"r²SCAN_wavenumber_cm⁻¹": 3344, "degeneracy": 1, "lies": "272% above the host's phonon bands", "motion": "It mainly stretches N#2–H#1.", "shares_of_its_kinetic_energy": {"H#1": 0.94, "N#2": 0.06}, "moves_for_a_longest_of_1": {"H#1": "0.00 -0.94 0.33", "N#2": "0.00 0.07 -0.02"}, "changes_of_bonds_with_those_moves": {"H#1–N#2": 1.07}, "direction_of_H#1's_move": "71° from the c axis", "isotopes_in_r²SCAN": [{"change": "D in place of H at H#1", "wavenumber_cm⁻¹": 2440, "shift_cm⁻¹": -903.3, "ratio_of_H's_to_D's": 1.37}, {"change": "¹⁵N in place of ¹⁴N at N#2", "wavenumber_cm⁻¹": 3336, "shift_cm⁻¹": -7.0}], "anharmonic_in_r²SCAN": {"fundamental_cm⁻¹": 3184, "change_from_the_harmonic_%": -4.8, "first_overtone_cm⁻¹": 6204, "fundamental_with_D_cm⁻¹": 2356, "ratio_of_H's_to_D's": 1.352, "change_in_N#2–H#1_in_Å_and_energy_in_eV": ["-0.264 2.565", "-0.132 0.454", "0.000 0.000", "0.132 0.254", "0.264 0.781", "0.395 1.367", "0.527 1.909"]}, "by_method_cm⁻¹": {"r²SCAN": 3344, "HSE06": 3364, "PBEsol": 3222, "RPBE": 3306}, "methods'_range_as_%_of_their_mean": 4.3}, {"r²SCAN_wavenumber_cm⁻¹": 964, "degeneracy": 1, "lies": "7% above the host's phonon bands", "motion": "H#1 moves across its bond to N#2: a bend, or wag.", "shares_of_its_kinetic_energy": {"H#1": 0.84, "N#2": 0.11}, "moves_for_a_longest_of_1": {"H#1": "-0.95 0.10 0.30", "N#2": "0.09 -0.01 -0.03"}, "direction_of_H#1's_move": "73° from the c axis", "isotopes_in_r²SCAN": [{"change": "D in place of H at H#1", "no_value": "It then mixes with other modes, or no longer counts as local."}, {"change": "¹⁵N in place of ¹⁴N at N#2", "wavenumber_cm⁻¹": 961, "shift_cm⁻¹": -3.3}], "by_method_cm⁻¹": {"r²SCAN": 964, "HSE06": 1004, "PBEsol": 929, "RPBE": 928}, "methods'_range_as_%_of_their_mean": 7.9}, {"r²SCAN_wavenumber_cm⁻¹": 962, "degeneracy": 1, "lies": "7% above the host's phonon bands", "motion": "H#1 moves across its bond to N#2: a bend, or wag.", "shares_of_its_kinetic_energy": {"H#1": 0.83, "N#2": 0.11}, "moves_for_a_longest_of_1": {"H#1": "0.32 0.32 0.89", "N#2": "-0.03 -0.03 -0.09"}, "direction_of_H#1's_move": "27° from the c axis", "isotopes_in_r²SCAN": [{"change": "D in place of H at H#1", "no_value": "It then mixes with other modes, or no longer counts as local."}, {"change": "¹⁵N in place of ¹⁴N at N#2", "wavenumber_cm⁻¹": 958, "shift_cm⁻¹": -3.3}], "by_method_cm⁻¹": {"r²SCAN": 962, "HSE06": 954, "PBEsol": 919, "RPBE": 941}, "methods'_range_as_%_of_their_mean": 4.5}], "light_atoms_in_r²SCAN": [{"atom": "H#1", "neighbours_Å": {"N#2": 1.026}, "nearest_N_O_or_F_that_it_faces": "N#3, at 2.51 Å from it and 3.27 Å from N#2, with an angle of 131° at the H", "principal_axes": [{"axis": "0.00 -0.94 0.33", "force_constant_eV/Å²": 38.9, "own_wavenumber_cm⁻¹": 3238, "quartiles_cm⁻¹": [3340, 3340, 3340]}, {"axis": "0.99 -0.05 -0.14", "force_constant_eV/Å²": 3.14, "own_wavenumber_cm⁻¹": 920, "quartiles_cm⁻¹": [960, 960, 960]}, {"axis": "0.15 0.33 0.93", "force_constant_eV/Å²": 3.12, "own_wavenumber_cm⁻¹": 917, "quartiles_cm⁻¹": [960, 960, 960]}], "harmonic_zero_point_energy_saved_by_D_meV": 90}], "bonds_by_method_Å": {"H#1–N#2": {"r²SCAN": 1.026, "HSE06": 1.026, "PBEsol": 1.04, "RPBE": 1.03}, "H#1···N#3": {"r²SCAN": 2.507, "HSE06": 2.429, "PBEsol": 2.504, "RPBE": 2.487}}, "host_crystal": {"primitive_cell_Å": ["3.1071 0.0000 0.0000", "-1.5536 2.6908 0.0000", "0.0000 0.0000 4.9789"], "supercell_matrices": {"72 sites": [[-3, -1, -1], [3, 1, -1], [0, -3, 1]]}}, "run_times": ["r²SCAN relaxation, force constants and local modes, in VASP, in the small cell (72 atoms): 2,997 s on 16 vCPUs (AMD EPYC).", "HSE06 relaxation and displacements, in VASP, in the small cell (72 atoms): 1,352 s on 32 vCPUs (AMD EPYC).", "PBEsol relaxation and displacements, in VASP, in the small cell (72 atoms): 425 s on 16 vCPUs (AMD EPYC).", "RPBE relaxation and displacements, in VASP, in the small cell (72 atoms): 466 s on 16 vCPUs (AMD EPYC).", "r²SCAN single point at another spin, in VASP, in the small cell, 2 runs (72 atoms): 81 to 175 s each on 16 vCPUs (AMD EPYC, Intel Xeon)."]}